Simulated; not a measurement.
{"formula": "Pm6NiSi2S14", "space_group": "P3", "property": "orbital make-up of the electronic states", "method": {"name": "r²SCAN, with Löwdin's projections of the states", "program": "our DFT code", "known_error": "In our tests on 61 crystals, our DFT code and VASP agreed within 0.05 eV on a centre and 1 point on a share nine times in ten, but another choice of orbitals often changes a share by 10 to 60% of itself, and typically moves a centre by 0.1 eV, or by 0.3 for an early metal's d and 0.7 for a metal's p."}, "notes": ["Our DFT code projects the states on free atoms' orbitals, made orthogonal by Löwdin's method, and our own script averages over energy, so counts and shares are approximate.", "A shell's centre is the mean energy of the middle 80% of its filled states, over all its element's atoms, and its marks are the means around their 10% and 90% points. Its count includes its share of the bonds, so a formally empty shell has one too.", "Energies are from the valence-band top, and states are counted down to −12 eV, or −17 for Pm 5d, Si 3p and S 3p. A shell may have gaps between its marks, so its centre is a mean and needn't be a level. Weight in a distant band can pull a mark far out, and the centre too.", "The shares of the highest filled and the lowest empty state are means over any states that are degenerate with them. Those within 0.3 eV can differ, since a flatter band nearby can outweigh that state.", "The rest of the states lies in shells that aren't named, such as most elements' outer s, or in no orbital, as between the atoms. Most metals' empty p shells aren't projected on, so their neighbours' counts and shares take in part of that weight.", "The d shell of Pm is wide enough to take in part of the neighbours' states, so its weight in the filled states can be too high.", "The remaining notes are on the crystal's structure and ground state.", "Pm is calculated as trivalent, with its 4f electrons held in the core, so their moment and levels are left out. Its PAW file is pslibrary's, regenerated with an added f projector that was set by agreement with VASP.", "r²SCAN can choose the wrong magnetic order, or give one to a crystal that really has none."], "caution": "The crystal's structure or ground state is in some doubt; see the notes after the results.", "values": {"filled_shells": {"Pm 5d": {"electrons_per_atom": 1.8, "centre_eV": null, "lower_mark_eV": null, "upper_mark_eV": -1.2}, "Ni 3d": {"electrons_per_atom": 8.5, "centre_eV": -2.12, "lower_mark_eV": -3.9, "upper_mark_eV": -0.7}, "Si 3p": {"electrons_per_atom": 2.2, "centre_eV": null, "lower_mark_eV": null, "upper_mark_eV": -3.1}, "S 3p": {"electrons_per_atom": 4.7, "centre_eV": -2.41, "lower_mark_eV": -4.7, "upper_mark_eV": -0.8}}, "shares_within_0.3_eV_of_the_valence_band_top_percent": {"S 3p": 78, "Ni 3d": 14, "Pm 5d": 5, "the rest": 3}, "shares_within_0.3_eV_of_the_conduction_band_bottom_percent": {"Ni 3d": 63, "S 3p": 22, "Pm 5d": 11, "the rest": 5}, "shares_of_the_highest_filled_state_percent": {"S 3p": 79, "Ni 3d": 13, "Pm 5d": 5, "the rest": 3}, "shares_of_the_lowest_empty_state_percent": {"Ni 3d": 63, "S 3p": 19, "Pm 5d": 14, "the rest": 4}, "other_spins_edge_below_the_valence_band_top_eV": 0.18, "other_spins_edge_above_the_conduction_band_bottom_eV": 0.39, "top_and_bottom_have_opposite_spins": true}, "structure": {"cell": {"a": 10.086, "c": 5.701}, "sites": [["Pm", "3d", 0.1255, 0.3553, 0], ["Pm", "3d", 0.3561, 0.2313, 0.5009], ["Ni", "1a", 0, 0, 0.2693], ["Si", "1b", "1/3", "2/3", 0.4109], ["Si", "1c", "2/3", "1/3", 0.9174], ["S", "1b", "1/3", "2/3", 0.7781], ["S", "1c", "2/3", "1/3", 0.2842], ["S", "3d", 0.0832, 0.2416, 0.5022], ["S", "3d", 0.1106, 0.5868, 0.2687], ["S", "3d", 0.2407, 0.1547, 0.0327], ["S", "3d", 0.5225, 0.1109, 0.774]], "relaxed_in": "r²SCAN", "starting_structure": "a guess, made by putting other elements into another crystal's structure, and relaxing or resizing it with learned potentials"}, "ground_state": {"method": "r²SCAN", "program": "our DFT code", "energy_above_hull_meV_per_atom": 0, "magnetic_order_without_4f_moments": "ferromagnetic", "kind_of_order_is_decided_in_this_method": false}, "notes_on_the_results": {"notes": ["Part of Pm 5d lies far down, among the s bands, which pull its lower mark down to −11.5 eV, and can pull its centre too, which comes out at −3.52 eV, so neither is given as a value.", "Part of Si 3p lies far down, among the s bands, which pull its lower mark down to −12.7 eV, and can pull its centre too, which comes out at −7.18 eV, so neither is given as a value.", "The remaining notes are on the crystal's structure and ground state.", "The magnetic order is undecided, since the lowest states are too close to rank with confidence.", "The gap depends on the order: in r²SCAN and on the same k-points, another state, with opposed spins and no net moment, has a gap that is 0.06 eV wider.", "Without a U, the gap in r²SCAN of a compound with moments on an open d shell can be several times too narrow."]}, "run_times": {"this_property": ["Our DFT code, r²SCAN single point with density of states (23 atoms, 45 k-points, 490-point k-mesh for the density of states, spin-polarised): 5.8 min on 16 vCPUs (Intel Xeon)."]}}